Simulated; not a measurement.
{"series": "Local modes of N_i–N_i(+1) across hosts", "what_changes": "the host", "about": "These values are gathered from the members' own records, and the series may have further members that aren't given here. A pair of members is compared in the methods that have both. The methods disagree on it if two put it in opposite orders, each by more than any stated margin, and it's otherwise too close to tell if one is within that margin. Signs are counted likewise. A percentage is null where the mean size is within the margin. Agreement between methods doesn't show that they're right.", "quantities": [{"quantity": "the harmonic wavenumber of the highest local vibrational mode of the defect's light atoms and their neighbours, in cm⁻¹", "methods_and_checks": ["Plane-wave PAW DFT in VASP, by finite displacements, in cells of 64 to 224 sites. Each method relaxes the defect itself, on one fixed lattice. A mode counts as local only outside the host's phonon bands, so a defect with none may still vibrate faster than one whose mode lies in a gap between them. Another method's value is for the mode that is highest in r²SCAN, though it may not be that method's own highest. It's r²SCAN's value times their ratio, which may be from a smaller cell or fewer k-points. A small v is a vacancy. For modes of heavier atoms, r²SCAN passed a check against 45 measured lines in semiconductors, with none in an oxide. It found no mode for one. Its harmonic values of the rest were 2.0% off on average and 9% at worst, and its changes between defects in one host were 8% off, with the right sign in 269 of the 270 that were over 3%. HSE06 was about 2% off, and PBEsol and RPBE 3 to 4% too low."], "members": [{"member": "wurtzite AlN", "note": "In r²SCAN it lies 45% above the host's phonon bands. The light atom with the largest share is N (52%), which is nearest to N at 1.36 Å and N at 1.40 Å.", "r²SCAN": 1306.0, "HSE06": 1353.0, "PBEsol": 1274.0, "RPBE": 1265.0}, {"member": "wurtzite GaN", "note": "In r²SCAN it lies 69% above the host's phonon bands. The light atom with the largest share is N (54%), which is nearest to N at 1.35 Å and N at 1.40 Å.", "r²SCAN": 1256.0, "HSE06": 1317.0, "PBEsol": 1225.0, "RPBE": 1214.0}], "agreement": {"margin": 10.0, "all methods": {"on_each_member's_sign": {"agree": 2, "disagree": 0}, "on_each_pair's_order": {"agree": 1, "disagree": 0}}, "HSE06 against r²SCAN": {"on_each_member's_sign": {"agree": 2, "disagree": 0}, "on_each_pair's_order": {"agree": 1, "disagree": 0}, "mean_difference": 54.0, "mean_absolute_difference_as_percent_of_the_mean_size": 4.2, "mean_absolute_difference_in_changes_between_members_as_percent_of_their_mean_size": 28.0}, "PBEsol against r²SCAN": {"on_each_member's_sign": {"agree": 2, "disagree": 0}, "on_each_pair's_order": {"agree": 1, "disagree": 0}, "mean_difference": -31.5, "mean_absolute_difference_as_percent_of_the_mean_size": 2.5, "mean_absolute_difference_in_changes_between_members_as_percent_of_their_mean_size": 2.0}, "RPBE against r²SCAN": {"on_each_member's_sign": {"agree": 2, "disagree": 0}, "on_each_pair's_order": {"agree": 1, "disagree": 0}, "mean_difference": -41.5, "mean_absolute_difference_as_percent_of_the_mean_size": 3.2, "mean_absolute_difference_in_changes_between_members_as_percent_of_their_mean_size": 2.0}}}]}